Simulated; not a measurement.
{"formula": "SrYBi", "space_group": "I4/mmm", "property": "Bader charges", "method": {"name": "r²SCAN+rVV10, with Bader's analysis of the density", "program": "our DFT code", "known_error": "In our tests on over 100 crystals, our DFT code's and VASP's mean charges of an element differed by 0.01 e in the median, and by about 0.3 e at most, in perchlorates, where our DFT code's match a calculation with all the electrons."}, "notes": ["A Bader charge is not an oxidation state: in a salt it's usually smaller, and in an alloy it also counts how the atoms share the space.", "Our own script averages the atoms' charges, and gives any maximum of the density on a bond between two like atoms of a non-metal or metalloid to those atoms.", "Electrons between the atoms, as in an electride, count as an atom's unless the density has a maximum there.", "The values leave out spin–orbit coupling.", "The remaining notes are on the crystal's structure and ground state.", "r²SCAN+rVV10 can give a metal moments that are too large, or that the real one lacks, and can choose the wrong order."], "caution": "The crystal's structure or ground state is in some doubt; see the notes after the results.", "values": {"mean_charges_e": {"Sr": 1.32, "Y": 0.75, "Bi": -2.07}, "mean_basin_volumes_Å3": {"Sr": 22.9, "Y": 26.0, "Bi": 54.8}}, "structure": {"cell": {"a": 4.862, "c": 17.541}, "sites": [["Sr", "4e", 0, 0, 0.1735], ["Y", "4c", 0, 0.5, 0], ["Bi", "4e", 0, 0, 0.3707]], "relaxed_in": "r²SCAN+rVV10", "starting_structure": "a guess, made by putting other elements into a structure that a learned potential had relaxed, and scaling its cell"}, "ground_state": {"method": "r²SCAN+rVV10", "program": "our DFT code", "energy_above_hull_meV_per_atom": 24, "magnetic_order": "ferromagnetic", "kind_of_order_is_decided_in_this_method": false}, "notes_on_the_results": {"notes": ["The remaining notes are on the crystal's structure and ground state.", "The magnetic order is undecided, since the lowest states are too close to rank with confidence."]}, "run_times": {"this_property": ["Our DFT code, r²SCAN+rVV10 single point with Bader charges (6 atoms, 392 k-points, spin-polarised): 54 s on 4 vCPUs (AMD EPYC)."]}}